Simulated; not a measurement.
{"material": "P6₃/mmc MoSe₂(0001) on Fm-3m PbSe(111)", "family": "junctions of semiconductors and insulators", "design": {"substrate": "PbSe", "film": "MoSe2", "fit": 1}, "method": "One abrupt interface between two stoichiometric slabs in vacuum, at 0 K, with the film strained to the substrate. Indices are on the axes of each space group's standard setting. Each crystal was relaxed beforehand in r²SCAN+rVV10 in VASP. The learned potential PET-MAD ranked its faces and endings, and with D3 chose the arrangement, and but for magnetic metals and some other magnets set the film's thinning and inner displacements and each slab's far face, which DFT holds as they are. r²SCAN+rVV10 in our DFT code (PAW, 480 eV, dipole correction) relaxed up to 6 Å on each side of the interface, and the same atoms of each slab alone, for up to three pairs of endings. The values are those of the pair with the highest work of separation less the cost of its two cuts, which is the potential's less what the bare slabs gain in DFT. Band edges are those of the unstrained bulk crystals in HSE06, plus any spin–orbit shift, lined up by the atoms' potentials in each slab's middle, and followed to the interface along any field there. The spin–orbit shifts of PbSe are HSE06's own, on that build. They're how far the whole zone's edges move, against the mean potential, when the coupling is turned on. The spin–orbit shifts of MoSe₂ are from r²SCAN in VASP.", "check_against_measurements": {"summary": "The valence offsets were compared with published measurements on 103 pairs, whatever face was measured, and the conduction offsets on 40, many of them derived from measured gaps. They were 0.91 and 0.93 eV off (root mean square). Half of the valence offsets were within 0.38 eV, but 19 missed by over 1 eV, and the worst by 3.9 eV. Sorted afterwards, those with a face that is said to be made neutral by a partly filled plane, or with a warning of a field, did no better than predicting no change, and those with a gap of over 6 eV were about 1.2 eV off. The work and the dipole are unchecked. About a fifth of the library was added after this comparison: most of its magnets, ordered alloys and semimetals, every crystal of over 24 atoms, and those with Pr, Nd or a noble gas.", "properties": {"valence offset": {"bar": "missed, with a mean error in a change of 0.92 eV, against a bar of 0.35 and 1.76 for predicting no change", "least_change_taken_as_resolved": "0.95 eV"}, "conduction offset": {"bar": "missed, with a mean error in a change of 0.70 eV, against a bar of 0.35 and 1.42 for predicting no change", "least_change_taken_as_resolved": "0.95 eV"}}}, "known_limit": "Our DFT code often warns that a k-mesh, which is shifted off Γ, lacks the crystal's symmetry. For 107 bulk crystals with that warning, the HSE06 gaps were within 0.1 eV of VASP's. Its effect on the slabs is untested.", "warnings": ["Nothing tests how far the two crystals would react in time, or whether this interface could be grown. Other faces, endings or oxygen contents can give very different values."], "caution": "Some of these results are doubtful; see the notes after them.", "substrate": {"formula": "PbSe", "space_group": "Fm-3m", "lattice_lengths_A": [6.145, 6.145, 6.145], "face": "(111)", "cells_in_the_ending": 2, "outer_planes_before_relaxing": "Pb, Se₂ at 1.8 Å", "on_the_relaxed_bare_face": "each element's outermost atom lies at a depth of 0.0 Å for Pb and 1.3 Å for Se", "hse06_gap_eV": 0.15, "r2scan_rvv10_gap_without_spin_orbit_coupling_eV": 0.57, "spin_orbit_coupling_included": true, "bare_ionisation_energy_eV": 4.08, "bare_electron_affinity_eV": 3.93}, "film": {"formula": "MoSe2", "space_group": "P6_3/mmc", "lattice_lengths_A": [3.31, 3.31, 13.126], "face": "(0001)", "cells_in_the_ending": 1, "outer_planes_before_relaxing": "Se, Mo at 1.7 Å", "on_the_relaxed_bare_face": "each element's outermost atom lies at a depth of 0.0 Å for Se and 1.7 Å for Mo", "note": "The lattice lengths are the unstrained crystal's, and the bare levels the strained film's.", "hse06_gap_eV": 1.39, "r2scan_rvv10_gap_without_spin_orbit_coupling_eV": 1.0, "spin_orbit_coupling_included": true, "bare_ionisation_energy_eV": 5.36, "bare_electron_affinity_eV": 3.97}, "fit": "7 cells of MoSe₂(0001) on 4 of PbSe(111), with [41-50] along [10-1], in 65.4 Å² and 140 atoms; the film is strained by −0.8% and −0.8% in the plane and +0.7% along its normal", "values": {"valence_offset_eV": -1.11, "conduction_offset_eV": 0.13, "work_of_separation_J_per_m2": 0.27, "shortest_distance_across_A": 3.31, "interface_dipole_eV": 0.17, "alignment": "between types I and II, as the two conduction edges are nearly level"}, "standard_errors": {"valence_offset_eV": 0.2, "conduction_offset_eV": 0.2, "interface_dipole_eV": 0.2}, "definitions": {"valence_offset_eV": "The film's valence edge less the substrate's.", "conduction_offset_eV": "The film's conduction edge less the substrate's.", "work_of_separation_J_per_m2": "The energy to part the interface into two relaxed slabs, with the film still strained.", "shortest_distance_across_A": "The shortest distance between an atom of the substrate and one of the film.", "interface_dipole_eV": "How far joining raises the film's levels against the substrate's, from where a common vacuum level puts them.", "standard_errors": "Rough allowances for tied endings, a field in a slab, charge in r²SCAN's bands or a semimetal's gap on the k-mesh. They aren't statistical, and leave out the method's own error."}, "search": ["the learned potential PET-MAD, with D3's dispersion, relaxed 32 placings, and has a work of separation of 0.35 J/m² for this one", "PbSe(111) is made neutral by a partly filled outer plane, and ends, before relaxing and in 2 cells of its face, in Pb, Se₂ at 1.8 Å", "MoSe₂ ends, before relaxing and in one cell of its face, in Se, Mo at 1.7 Å"], "other_endings": [], "bonding": "shortest distance across 3.31 Å (Se–Pb, the film's atom first); contacts within 1.17 times their covalent radii and 0.7 Å of both atoms' shortest: none", "structure": {"cell_A": [[-8.69, 0.0, 0.0], [4.345, -7.526, 0.0], [0.0, 0.0, 64.0]], "symbols": "Pb Se Se Pb Pb Se Se Pb Pb Se Se Pb Pb Se Se Pb Pb Se Se Pb Pb Se Se Pb Pb Se Se Pb Pb Se Se Pb Pb Se Se Pb Pb Se Se Pb Pb Se Se Pb Pb Se Se Pb Pb Se Se Pb Pb Se Se Pb Se Mo Se Se Mo Se Se Mo Se Se Mo Se Se Mo Se Se Mo Se Se Mo Se Se Mo Se Se Mo Se Se Mo Se Se Mo Se Se Mo Se Se Mo Se Se Mo Se Se Mo Se Se Mo Se Se Mo Se Se Mo Se Se Mo Se Se Mo Se Se Mo Se Se Mo Se Se Mo Se Se Mo Se Se Mo Se Se Mo Se Se Mo Se Se Mo Se", "substrate_atoms": 56, "positions_from_the_learned_potential_A": [[-0.1, -5.08, 6.9], [-2.11, -6.23, 8.39], [-0.09, -2.56, 8.27], [2.16, -3.78, 10.21], [-2.23, -3.79, 10.07], [0.05, -4.98, 11.97], [-4.4, -5.05, 11.9], [-2.17, -6.27, 13.71], [-0.0, -2.51, 13.71], [2.17, -3.76, 15.48], [-2.17, -3.76, 15.48], [-0.0, -5.02, 17.26], [-4.35, -5.02, 17.26], [-2.17, -6.27, 19.03], [-0.0, -2.51, 19.03], [2.17, -3.76, 20.8], [-2.17, -3.76, 20.8], [-0.0, -5.02, 22.58], [-4.35, -5.02, 22.58], [-2.17, -6.27, 24.35], [-0.0, -2.51, 24.35], [-6.48, -3.73, 26.1], [-2.23, -3.79, 26.06], [0.06, -4.99, 27.96], [-4.36, -5.03, 27.89], [-2.17, -6.22, 29.66], [0.0, -2.51, 29.59], [-2.02, -3.72, 31.09], [-2.28, -1.32, 6.9], [-4.28, -2.46, 8.39], [2.08, -6.32, 8.27], [-0.01, -0.01, 10.21], [-4.4, -0.03, 10.07], [-2.12, -1.22, 11.97], [-6.57, -1.28, 11.9], [-4.35, -2.51, 13.71], [2.17, -6.27, 13.71], [-0.0, -0.0, 15.48], [-4.35, -0.0, 15.48], [-2.17, -1.25, 17.26], [-6.52, -1.25, 17.26], [-4.35, -2.51, 19.03], [2.17, -6.27, 19.03], [-0.0, -0.0, 20.8], [-4.35, -0.0, 20.8], [-2.17, -1.25, 22.58], [-6.52, -1.25, 22.58], [-4.35, -2.51, 24.35], [2.17, -6.27, 24.35], [-4.3, -7.5, 26.12], [-4.38, -0.02, 26.04], [-2.12, -1.21, 27.99], [-6.52, -1.27, 27.86], [-4.27, -2.5, 29.73], [2.11, -6.3, 29.66], [0.02, -7.49, 31.07], [-1.1, -0.57, 57.1], [-2.96, -0.21, 55.44], [-1.1, -0.57, 53.78], [-2.95, -0.22, 50.5], [-1.09, -0.58, 48.83], [-2.95, -0.22, 47.16], [-1.09, -0.57, 43.89], [-2.96, -0.21, 42.22], [-1.09, -0.57, 40.56], [-2.95, -0.21, 37.32], [-1.08, -0.57, 35.66], [-2.94, -0.22, 34.02], [-2.34, -7.02, 57.1], [-4.2, -6.67, 55.44], [-2.34, -7.02, 53.78], [-4.2, -6.67, 50.5], [-2.33, -7.03, 48.83], [-4.2, -6.67, 47.16], [-2.34, -7.02, 43.89], [-4.2, -6.66, 42.22], [-2.34, -7.02, 40.56], [-4.19, -6.66, 37.32], [-2.34, -7.02, 35.65], [-4.2, -6.66, 33.99], [-4.82, -4.87, 57.1], [2.01, -4.51, 55.44], [-4.82, -4.87, 53.78], [2.01, -4.52, 50.5], [-4.82, -4.88, 48.83], [2.01, -4.52, 47.16], [-4.82, -4.87, 43.89], [2.01, -4.51, 42.22], [-4.82, -4.87, 40.56], [2.0, -4.51, 37.32], [-4.83, -4.88, 35.66], [2.01, -4.51, 33.98], [0.76, -5.95, 57.1], [-1.1, -5.59, 55.44], [0.76, -5.95, 53.78], [-1.09, -5.59, 50.5], [0.77, -5.95, 48.83], [-1.09, -5.59, 47.16], [0.77, -5.95, 43.89], [-1.09, -5.59, 42.22], [0.77, -5.95, 40.56], [-1.1, -5.59, 37.31], [0.77, -5.94, 35.66], [-1.09, -5.59, 33.99], [-1.72, -3.8, 57.1], [-3.58, -3.44, 55.44], [-1.72, -3.8, 53.78], [-3.57, -3.44, 50.5], [-1.71, -3.8, 48.83], [-3.58, -3.44, 47.16], [-1.72, -3.8, 43.89], [-3.58, -3.44, 42.22], [-1.72, -3.8, 40.56], [-3.58, -3.43, 37.32], [-1.72, -3.79, 35.66], [-3.6, -3.43, 34.01], [-4.2, -1.65, 57.1], [-6.06, -1.29, 55.44], [-4.2, -1.65, 53.78], [-6.06, -1.29, 50.5], [-4.2, -1.65, 48.83], [-6.06, -1.29, 47.16], [-4.2, -1.65, 43.89], [-6.06, -1.29, 42.22], [-4.2, -1.65, 40.56], [-6.07, -1.29, 37.31], [-4.2, -1.64, 35.66], [-6.06, -1.29, 33.99], [1.39, -2.72, 57.1], [-0.48, -2.36, 55.44], [1.38, -2.72, 53.78], [-0.47, -2.37, 50.5], [1.39, -2.73, 48.83], [-0.47, -2.37, 47.16], [1.39, -2.72, 43.89], [-0.47, -2.36, 42.22], [1.39, -2.72, 40.56], [-0.47, -2.37, 37.32], [1.39, -2.73, 35.65], [-0.47, -2.36, 34.0]], "relaxed_positions_A": [[-0.1, -5.08, 6.9], [-2.11, -6.23, 8.39], [-0.09, -2.56, 8.27], [2.16, -3.78, 10.21], [-2.23, -3.79, 10.07], [0.05, -4.98, 11.97], [-4.4, -5.05, 11.9], [-2.17, -6.27, 13.71], [0.0, -2.51, 13.71], [2.17, -3.76, 15.48], [-2.17, -3.76, 15.48], [0.0, -5.02, 17.26], [-4.35, -5.02, 17.26], [-2.17, -6.27, 19.03], [0.0, -2.51, 19.03], [2.17, -3.76, 20.8], [-2.17, -3.76, 20.8], [0.0, -5.02, 22.58], [-4.35, -5.02, 22.58], [-2.17, -6.27, 24.35], [0.0, -2.51, 24.35], [-6.5, -3.74, 26.13], [-2.22, -3.79, 26.11], [0.07, -4.98, 27.96], [-4.34, -5.0, 27.83], [-2.2, -6.24, 29.69], [0.03, -2.51, 29.62], [-2.02, -3.71, 31.02], [-2.28, -1.32, 6.9], [-4.28, -2.46, 8.39], [2.08, -6.32, 8.27], [-0.01, -0.01, 10.21], [-4.4, -0.03, 10.07], [-2.12, -1.22, 11.97], [-6.57, -1.28, 11.9], [-4.35, -2.51, 13.71], [2.17, -6.27, 13.71], [0.0, 0.0, 15.48], [-4.35, 0.0, 15.48], [-2.17, -1.25, 17.26], [-6.52, -1.25, 17.26], [-4.35, -2.51, 19.03], [2.17, -6.27, 19.03], [0.0, 0.0, 20.8], [-4.35, 0.0, 20.8], [-2.17, -1.25, 22.58], [-6.52, -1.25, 22.58], [-4.35, -2.51, 24.35], [2.17, -6.27, 24.35], [-4.31, -7.51, 26.15], [-4.37, -0.02, 26.1], [-2.1, -1.21, 27.99], [-6.51, -1.25, 27.81], [-4.3, -2.52, 29.76], [2.13, -6.29, 29.69], [0.02, -7.47, 31.02], [-1.09, -0.57, 57.1], [-2.95, -0.21, 55.44], [-1.09, -0.57, 53.78], [-2.95, -0.21, 50.5], [-1.09, -0.57, 48.83], [-2.95, -0.21, 47.16], [-1.09, -0.57, 43.89], [-2.95, -0.21, 42.22], [-1.09, -0.57, 40.56], [-2.95, -0.21, 37.32], [-1.08, -0.57, 35.66], [-2.93, -0.22, 34.01], [-2.33, -7.02, 57.1], [-4.2, -6.66, 55.44], [-2.33, -7.02, 53.78], [-4.19, -6.66, 50.5], [-2.33, -7.02, 48.83], [-4.19, -6.66, 47.16], [-2.33, -7.02, 43.89], [-4.19, -6.66, 42.22], [-2.33, -7.02, 40.56], [-4.19, -6.66, 37.32], [-2.33, -7.02, 35.65], [-4.19, -6.66, 33.98], [-4.82, -4.87, 57.1], [2.01, -4.51, 55.44], [-4.82, -4.87, 53.78], [2.02, -4.51, 50.5], [-4.81, -4.87, 48.83], [2.02, -4.51, 47.16], [-4.81, -4.87, 43.89], [2.01, -4.51, 42.22], [-4.81, -4.87, 40.56], [2.01, -4.51, 37.32], [-4.82, -4.88, 35.65], [2.02, -4.51, 33.98], [0.77, -5.94, 57.1], [-1.09, -5.59, 55.44], [0.77, -5.95, 53.78], [-1.09, -5.59, 50.5], [0.78, -5.95, 48.83], [-1.09, -5.59, 47.16], [0.77, -5.95, 43.89], [-1.09, -5.59, 42.22], [0.77, -5.95, 40.56], [-1.09, -5.59, 37.31], [0.78, -5.94, 35.65], [-1.09, -5.58, 33.98], [-1.71, -3.79, 57.1], [-3.58, -3.44, 55.44], [-1.71, -3.8, 53.78], [-3.57, -3.44, 50.5], [-1.71, -3.8, 48.83], [-3.57, -3.44, 47.16], [-1.71, -3.8, 43.89], [-3.57, -3.44, 42.22], [-1.71, -3.8, 40.56], [-3.58, -3.44, 37.32], [-1.71, -3.79, 35.65], [-3.59, -3.43, 34.0], [-4.2, -1.64, 57.1], [-6.06, -1.29, 55.44], [-4.2, -1.65, 53.78], [-6.05, -1.29, 50.5], [-4.19, -1.65, 48.83], [-6.05, -1.29, 47.16], [-4.19, -1.65, 43.89], [-6.05, -1.29, 42.22], [-4.19, -1.64, 40.56], [-6.06, -1.28, 37.32], [-4.2, -1.64, 35.66], [-6.06, -1.29, 33.98], [1.39, -2.72, 57.1], [-0.47, -2.36, 55.44], [1.39, -2.72, 53.78], [-0.47, -2.36, 50.5], [1.4, -2.72, 48.83], [-0.47, -2.36, 47.16], [1.39, -2.72, 43.89], [-0.47, -2.36, 42.22], [1.39, -2.72, 40.56], [-0.47, -2.37, 37.32], [1.39, -2.73, 35.65], [-0.47, -2.36, 33.99]], "largest_force_eV_per_A": 0.016}, "notes_on_the_results": {"warnings": ["PbSe's bare levels, and so the dipole, are those of its partly filled plane, and may be far from a real surface's. So may the line-up, where the crystals hardly bond.", "Spin–orbit coupling may close or invert PbSe's gap, so its edges may be out by a few tenths of an eV.", "In r²SCAN's narrower gaps the two crystals' bands overlap, so charge that passes between them may make the offsets too small.", "The comparison with measurements had no search of the whole zone, and took every spin–orbit shift from r²SCAN, so it doesn't test how the edges of PbSe are found here."]}, "run_times": ["structure search with the learned potential PET-MAD and D3 (140 atoms): 149 s on 16 vCPUs (AMD EPYC).", "r²SCAN+rVV10 potentials and edges of a bulk crystal in our DFT code, 2 runs (2 to 6 atoms): 4 to 5 s each on 16 vCPUs (AMD EPYC).", "HSE06 band edges of a bulk crystal in our DFT code, 2 runs (2 to 6 atoms): 6 to 9 s each on 16 vCPUs (AMD EPYC).", "r²SCAN+rVV10 relaxation of a slab in our DFT code, 3 runs (56 to 140 atoms): 43 to 294 s each on 16 vCPUs (AMD EPYC, Intel Xeon).", "r²SCAN+rVV10 single point of a slab in our DFT code, 3 runs (56 to 140 atoms): 32 to 633 s each on 16 vCPUs (AMD EPYC, Intel Xeon).", "HSE06 band edges of PbSe, at listed points and over the zone, in our DFT code (2 atoms): 9 s on 16 vCPUs (Intel Xeon).", "HSE06 band edges of PbSe over the zone, without and with spin–orbit coupling, each started from r²SCAN, in our DFT code (2 atoms): 41 s on 16 vCPUs (Intel Xeon).", "HSE06 band edges of MoSe₂, at listed points and over the zone, in our DFT code (6 atoms): 13 s on 16 vCPUs (AMD EPYC)."]}